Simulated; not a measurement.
{"property": "wetting of a surface by a metal: the energies of its first pseudomorphic layers", "metal": "Ir", "substrate": "Os(0001)", "series": ["Whole layers on Os(0001), by the metal", "Whole layers of Ir, by the substrate"], "slab": "The slab was cut from the bulk crystal, and its lowest 2 atoms are held. Its cell has 8 atoms.", "method": "Plane-wave PAW DFT, with a dipole correction, a 17×17 k-mesh and 0.15 eV of Gaussian smearing, from which the energies are extrapolated to none. r²SCAN+rVV10 (cutoff 570 eV) chose the structures. PBEsol (420 eV), rev-vdW-DF2 (420 eV) and RPBE (420 eV) relaxed those again wherever they give a value, with no wider search. Each of these has its own lattice constant, with r²SCAN+rVV10's c/a. In the DFT code each final energy had a search for lower electronic states with collinear spins, which doesn't try every magnetic order. There is no spin–orbit, zero-point or thermal term, and no vibrations were calculated. The free atom is in each method's lowest state, which needn't be the real atom's.", "search": "Each layer has one atom in the face's smallest cell. It was relaxed from each deep hollow of the best stack so far. Each method then relaxed the best again from a shifted start with no symmetry, while the other places may be saddles. The buried layer began as the first, with its atom and the substrate's top one swapped. The face's smallest cell allows nothing with a longer period, such as a slightly denser or looser layer, a dislocation, a ripple, or an alloy or antiferromagnetic order within a layer, any of which could lie lower. The clean face is unreconstructed too, which favours wetting where the real one reconstructs.", "definitions": "A layer's energy is the best stack's with it less the best without it, for each atom, over the unstrained bulk metal. If the first is negative, a whole layer is lower than large islands on this bare surface, so the metal wets it in equilibrium. If it's positive, this pseudomorphic layer alone doesn't wet.", "known_errors": "This method missed our own mark against measurements. In r²SCAN+rVV10 the first layer's sign gave the observed growth in 29 of 35 pairs, and wrongly said 'wets' in 1 and 'does not wet' in 5, while guessing that metals alone are wetted gets 29. Most of the latter misses are cobalt's. Real growth needn't be in equilibrium, and no nitride or carbide was among those pairs. On twelve of their own faces, metals' layers, which should be zero, were within 0.04 eV of it (about 1% of their cohesive energies). The smallest cell can hold a layer that isn't stable. Growing a stack layer by layer can miss a lower one. ", "layers'_energies_over_the_bulk_metal_eV": {"layer 1": {"r²SCAN+rVV10": -0.34, "PBEsol": -0.35, "rev-vdW-DF2": -0.34, "RPBE": -0.35}, "layer 2": {"r²SCAN+rVV10": 0.06, "PBEsol": 0.06, "rev-vdW-DF2": 0.06, "RPBE": 0.05}, "layer 3": {"r²SCAN+rVV10": 0.07, "PBEsol": 0.06, "rev-vdW-DF2": 0.06, "RPBE": 0.06}}, "agreement_on_the_sign": {"layer 1": "all 4 methods agree", "layer 2": "all 4 methods agree", "layer 3": "all 4 methods agree"}, "first_layer's_change_of_the_surface_energy_J_per_m2": {"r²SCAN+rVV10": -0.85, "PBEsol": -0.86, "rev-vdW-DF2": -0.83, "RPBE": -0.85}, "first_layer's_binding_against_free_atoms_eV": {"r²SCAN+rVV10": 7.92, "PBEsol": 8.72, "rev-vdW-DF2": 8.05, "RPBE": 6.88}, "first_layer_buried_under_the_substrate's_top_layer_over_lying_on_it_eV": {"r²SCAN+rVV10": 0.51, "PBEsol": 0.49, "rev-vdW-DF2": 0.48, "RPBE": 0.5}, "free_atom's_unpaired_electrons": {"r²SCAN+rVV10": 3.0, "PBEsol": 3.0, "rev-vdW-DF2": 3.0, "RPBE": 3.0}, "bulk_metal_cohesive_energy_eV": {"r²SCAN+rVV10": 7.58, "PBEsol": 8.38, "rev-vdW-DF2": 7.71, "RPBE": 6.53}, "in_r²SCAN+rVV10": {"surface_cell_ang": [[2.731, 0.0], [1.365, 2.365]], "bulk_metal": "fcc, with a = 3.834 Å", "principal_strains_of_the_layers_percent": {"against its own fcc (111)": [0.7, 0.7]}, "clean_slab": {"work_function_eV": 5.43}, "with 1 layer": {"neighbours_beneath_from_the_first_layer_up": ["3 Os at 2.66 Å, and straight above Os at a depth of 4.26 Å"], "top_layer's_other_places_over_this_one_eV": {"3 Os at 2.68 Å": 0.06}, "bader_charges_from_the_first_layer_up_e": [-0.17], "Hirshfeld_moments_from_the_first_layer_up_muB": [0.0], "top_layer's_d_band_centre_within_-10_to_8_eV_of_the_Fermi_level_eV": -2.41, "work_function_eV": 5.56, "atoms_ang": ["Os 0.000 0.000 2.000", "Os 2.731 1.577 4.155", "Os 0.000 0.000 6.298", "Os 2.731 1.576 8.469", "Os 0.000 0.000 10.614", "Os 2.731 1.576 12.766", "Os 0.000 0.000 14.937", "Os 2.731 1.576 17.056", "Ir 4.097 2.365 19.196"]}, "with 2 layers": {"neighbours_beneath_from_the_first_layer_up": ["3 Os at 2.68 Å, and straight above Os at a depth of 4.29 Å", "3 Ir at 2.70 Å"], "top_layer's_other_places_over_this_one_eV": {"3 Ir at 2.69 Å, and straight above Os at a depth of 4.34 Å": 0.05}, "bader_charges_from_the_first_layer_up_e": [-0.01, -0.09], "Hirshfeld_moments_from_the_first_layer_up_muB": [0.0, 0.0], "top_layer's_d_band_centre_within_-10_to_8_eV_of_the_Fermi_level_eV": -2.13, "work_function_eV": 5.6, "atoms_ang": ["Os 0.000 0.000 2.000", "Os 2.731 1.577 4.155", "Os 0.000 0.000 6.293", "Os 2.731 1.577 8.464", "Os 0.000 0.001 10.614", "Os 2.731 1.578 12.757", "Os 0.001 0.001 14.922", "Os 2.732 1.578 17.054", "Ir 4.097 2.366 19.215", "Ir 5.462 3.155 21.409"]}, "with 3 layers": {"neighbours_beneath_from_the_first_layer_up": ["3 Os at 2.69 Å, and straight above Os at a depth of 4.31 Å", "3 Ir at 2.74 Å", "3 Ir at 2.66 Å, and straight above Os at a depth of 6.56 Å"], "top_layer's_other_places_over_this_one_eV": {"3 Ir at 2.68 Å, and straight above Ir at a depth of 4.40 Å": 0.1}, "bader_charges_from_the_first_layer_up_e": [-0.09, 0.05, -0.06], "Hirshfeld_moments_from_the_first_layer_up_muB": [0.0, 0.0, 0.0], "top_layer's_d_band_centre_within_-10_to_8_eV_of_the_Fermi_level_eV": -2.3, "work_function_eV": 5.64, "atoms_ang": ["Os 0.000 0.000 2.000", "Os 2.731 1.577 4.155", "Os 0.000 0.000 6.297", "Os 2.731 1.576 8.465", "Os 0.000 -0.002 10.615", "Os 2.731 1.575 12.768", "Os 0.000 -0.002 14.922", "Os 2.731 1.574 17.053", "Ir 4.097 2.362 19.231", "Ir 5.462 3.150 21.467", "Ir 6.828 3.939 23.612"]}, "with the buried layer": {"top_atoms_ang": ["Os 2.729 1.577 12.768", "Os -0.002 0.001 14.905", "Ir 2.729 1.578 17.102", "Os 4.094 2.366 19.229"]}}, "run_times": ["r²SCAN+rVV10 relaxation of a bulk metal in the DFT code, 2 runs (1 to 2 atoms): 12 to 18 s each on 8 vCPUs (AMD EPYC).", "r²SCAN+rVV10 relaxation of a clean slab (8 atoms): 87 s on 16 vCPUs (AMD EPYC).", "r²SCAN+rVV10 relaxation of whole layers, with the search for lower states, in the DFT code, 8 runs (9 to 11 atoms): 153 to 401 s each on 8 vCPUs (AMD EPYC).", "r²SCAN+rVV10 relaxation of whole layers from a shifted start, with no symmetry, in the DFT code, 4 runs (9 to 11 atoms): 51 to 114 s each on 8 vCPUs (AMD EPYC).", "PBEsol relaxation of a bulk metal in the DFT code, 2 runs (1 to 2 atoms): 8 to 9 s each on 8 vCPUs (AMD EPYC).", "PBEsol relaxation of a clean slab (8 atoms): 6 s on 16 vCPUs (AMD EPYC).", "PBEsol relaxation of whole layers, with the search for lower states, in the DFT code, 4 runs (9 to 11 atoms): 74 to 196 s each on 8 vCPUs (AMD EPYC).", "PBEsol relaxation of whole layers from a shifted start, with no symmetry, in the DFT code, 4 runs (9 to 11 atoms): 26 to 70 s each on 8 vCPUs (AMD EPYC).", "rev-vdW-DF2 relaxation of a bulk metal in the DFT code, 2 runs (1 to 2 atoms): 7 to 17 s each on 8 vCPUs (AMD EPYC).", "rev-vdW-DF2 relaxation of a clean slab (8 atoms): 6 s on 16 vCPUs (AMD EPYC).", "rev-vdW-DF2 relaxation of whole layers, with the search for lower states, in the DFT code, 4 runs (9 to 11 atoms): 88 to 116 s each on 8 vCPUs (AMD EPYC).", "rev-vdW-DF2 relaxation of whole layers from a shifted start, with no symmetry, in the DFT code, 4 runs (9 to 11 atoms): 28 to 42 s each on 8 vCPUs (AMD EPYC).", "RPBE relaxation of a bulk metal in the DFT code, 2 runs (1 to 2 atoms): 9 s each on 8 vCPUs (AMD EPYC).", "RPBE relaxation of a clean slab (8 atoms): 6 s on 16 vCPUs (AMD EPYC).", "RPBE relaxation of whole layers, with the search for lower states, in the DFT code, 4 runs (9 to 11 atoms): 83 to 123 s each on 8 vCPUs (AMD EPYC).", "RPBE relaxation of whole layers from a shifted start, with no symmetry, in the DFT code, 4 runs (9 to 11 atoms): 28 to 62 s each on 8 vCPUs (AMD EPYC).", "r²SCAN+rVV10 single point of a clean slab, with the search for lower states, in the DFT code (8 atoms): 70 s on 16 vCPUs (AMD EPYC).", "r²SCAN+rVV10 states of a free atom in the DFT code (1 atoms): 242 s on 8 vCPUs (AMD EPYC).", "PBEsol single point of a clean slab, with the search for lower states, in the DFT code (8 atoms): 37 s on 16 vCPUs (AMD EPYC).", "PBEsol states of a free atom in the DFT code (1 atoms): 30 s on 8 vCPUs (AMD EPYC).", "rev-vdW-DF2 single point of a clean slab, with the search for lower states, in the DFT code (8 atoms): 38 s on 16 vCPUs (AMD EPYC).", "rev-vdW-DF2 states of a free atom in the DFT code (1 atoms): 164 s on 8 vCPUs (AMD EPYC).", "RPBE single point of a clean slab, with the search for lower states, in the DFT code (8 atoms): 37 s on 16 vCPUs (AMD EPYC).", "RPBE states of a free atom in the DFT code (1 atoms): 49 s on 8 vCPUs (AMD EPYC)."]}